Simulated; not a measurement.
{"formula": "BaB5O7F3", "space_group": "Cmc2_1", "property": "effective masses", "method": {"name": "r²SCAN without spin–orbit coupling or phonons, as the bare bands' conductivity masses, averaged over each edge's carriers at 300 K", "program": "The DFT code and BoltzTraP2 26.3.1", "known_error": "We have no test on bands as narrow as its holes', whose masses depend strongly on the functional, and whose real carriers often hop as small polarons, while in our tests the electrons' masses of 12 semiconductors were 8% off HSE06's."}, "notes": ["A carrier's mass is the harmonic mean over directions.", "The distance to the next band is the least at one k-point, among the states within 0.1 eV of the edge.", "Values are capped at 50 mₑ. A heavier mass is only rough, and the interpolation's noise can make it far too light.", "The remaining notes are on the crystal's structure and ground state.", "The gap in r²SCAN is typically 20 to 30% too narrow, by our tests."], "values": {"electron_mass_mₑ": 0.65, "electron_masses_by_direction_mₑ": {"along b": 0.57, "along c": 0.68, "along a": 0.72}, "electron_density_of_states_mass_mₑ": 0.64, "effective_density_of_conduction_states_at_300_K_per_cm3": 1.3e+19, "conduction_bottom_at": "Γ", "distance_to_the_next_conduction_band_eV": 0.72, "hole_mass_mₑ": 5.9, "hole_masses_by_direction_mₑ": {"along c": 2.2, "along a": 30, "along b": "over 50"}, "hole_density_of_states_mass_mₑ": 9.5, "effective_density_of_valence_states_at_300_K_per_cm3": 7.4e+20, "valence_top_at": "Γ", "distance_to_the_next_valence_band_eV": 0.0}, "structure": {"cell": {"a": 10.194, "b": 9.026, "c": 8.27}, "sites": [["Ba", "4a", 0, 0.2527, 0], ["B", "4a", 0, 0.327, 0.3905], ["B", "8b", 0.1356, 0.1524, 0.5814], ["B", "8b", 0.2294, 0.2633, 0.3262], ["O", "4a", 0, 0.1995, 0.5112], ["O", "8b", 0.1129, 0.3245, 0.2845], ["O", "8b", 0.1579, 0.2224, 0.7368], ["O", "8b", 0.2388, 0.1867, 0.4683], ["F", "4a", 0, 0.4579, 0.4841], ["F", "8b", 0.1301, -0.0032, 0.6017]], "relaxed_in": "r²SCAN", "starting_structure": "a guess, made by putting other elements into another crystal's structure, and relaxing or resizing it with learned potentials"}, "ground_state": {"method": "r²SCAN", "program": "dft", "energy_above_hull_meV_per_atom": 2, "magnetic_order": "none"}, "notes_on_the_results": {"notes": ["Holes, whose edge lies at Γ: 2.17 mₑ along c, 30.4 along a and 56 along b, with a harmonic mean of 5.87. Their density-of-states mass, with all bands and valleys, is 9.54 mₑ. At the edge's own wavevector, the next band lies 0.10 eV lower. Among the states within 0.1 eV of the edge, that vertical distance falls to zero."]}, "run_times": {"this_property": ["r²SCAN single point with band energies, 5 runs (32 atoms, 32 k-points): from 17 s (bands at 34 k-points) to 91 s (bands at 320 k-points) on 16 vCPUs (AMD EPYC), summing to 4.2 min.", "r²SCAN single point with band energies (32 atoms, 32 k-points, bands at 10 k-points): 30 s on 4 vCPUs (AMD EPYC).", "BoltzTraP2, band interpolation and Boltzmann transport (32 atoms, 7 bands, 457 irreducible k-points): 17 s on 4 vCPUs (AMD EPYC).", "Together these used 70 vCPU-minutes."]}}